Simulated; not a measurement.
{"reaction": "InH2(CH3) + H2 → InH3 + CH4", "what": "Hydrogenolysis in the gas: one H of H2 takes the place of CH3 on In, and that leaves with the other.", "about": "One reaction of two uncharged molecules in the gas. The first is a precursor for atomic layer or chemical vapour deposition, a fragment of one or the product of its earlier exchanges, and the other a co-reactant, etchant, by-product or radical that it may meet. Such reactions run where doses overlap, and are only analogues of those on a surface. The reaction was listed by rule, so the same pair may react faster in another way, and its molecules may never have been made. Each is taken as a monomer, though some, such as BH3 and many of Al's, dimerise. Formulas show which atoms are joined, and no multiple bonds.", "method": {"program": "PySCF 2.15.1, in Gaussian basis sets with density fitting. Elements beyond Kr have scalar-relativistic core potentials, and lighter ones no relativity.", "search": "The learned potential OrbMol-v2 searched each molecule's shapes, conformers and spins. It sought the path from random guesses with the bonds half made, and by drawing the free molecules together, and followed each saddle down on both sides. Isomers of one complex are taken to interconvert freely.", "structures": "The lowest few forms of each molecule and the lowest path's saddles were relaxed in ωB97X-D3(BJ), in def2-TZVP with def2-SVP on C and H. So were that path's intermediates, and the reactants' complex and the deepest one where the potential binds them by over 34 kJ/mol, in one whole spin. That functional also gave the harmonic vibrations (by finite differences), the dipoles, the Mayer bond orders and the Hirshfeld charges, whose free atoms are spherical, spin-restricted Hartree–Fock ones.", "energies": "Single points on those structures in def2-TZVPD, with no counterpoise correction. ωB97M-V is the main method, and each molecule has the spin that is lowest in it. Open shells are unrestricted, and so is a singlet saddle, pair's complex or molecule with a partly filled d shell, where ωB97X-D3(BJ) finds that lower. Those states were tested for stability only in that functional, from which the others start. The d⁰ molecules of Cr, Ru and Os were tested too, unless a doubt says otherwise, but are taken as open shells only where all four functionals prefer that by 8 kJ/mol or more, since exact exchange favours it. Other singlet molecules are restricted and untested. r²SCAN has no exact exchange, and usually puts barriers too low. Spin–orbit coupling is left out, but for the levels of free O, OH and halogen atoms, which are from separate first-order PBE0 runs in our DFT code.", "CCSD(T)": "On restricted Hartree–Fock orbitals with a frozen core, in def2-TZVPP, plus MP2's change on going to def2-QZVPP. It isn't extrapolated to a complete basis. Transition metals' outer s and p shells, and the d shells of Ga to Br and In to I, are correlated in these valence bases with no counterpoise correction, which overbinds their saddles and complexes (by up to 26 kJ/mol, or 39%, in a few tests in MP2).", "thermal_terms": "Ideal gases at 1 bar, of rigid rotors with unscaled harmonic vibrations, each in one conformer. The entropy of modes under about 100 cm⁻¹ is damped by Grimme's formula. All the methods share these terms.", "rates": "Transition-state theory from the free reactants over each saddle, with Eckart's tunnelling. That is in series with their meeting, as hard spheres 5 Å across, and with the products' parting, by detailed balance with such a meeting (or for a single product, with its falling apart at kT/h). They're forward rates, in the limit of high pressure, with any complex in a steady state. An error of 10 kJ/mol changes one eightfold at 300 °C. The shared entropies' error can be tenfold too, and isn't in the spread."}, "known_errors": ["Against measurements on small molecules, ωB97M-V missed three of our five marks. Its reaction enthalpies are off by 7 kJ/mol on average (8%) in 27 cases with no transition metal, which passed, and by 20 (24%) in 14 with one, which missed. Its 16 rates of abstraction are off threefold on average, which passed. Its 12 other rates are off twentyfold, and their changes between like cases by 106%, which missed. The worst are its only two of transition metals: Ti(NMe2)4 with NH3 is ten million times too slow, for no known reason, and Fe(CO)4 with H2, which changes spin, 20,000 times too fast. Its 20 activation energies are off by 7 kJ/mol (42%), which missed. In that order CCSD(T), which lacks that Ti case, is off by 6%, 16%, elevenfold, eightfold and 21%. Four more cases have no calculated rate. Nearly all the rates are of silanes and germanes, and none is of Mo, W, Ru, Rh or Ir, nor of an exchange between centres, a silylation, an addition to an oxo or a transfer of O.", "In 47 random cases with a rate, most of them small, a separate search from other random starts gave one over ten times higher in 1 (2%), by 300,000 times, and over ten times lower in 2.", "DFT refines only the potential's lowest saddle for a stage, unless that fails. "], "molecules": {"InH2(CH3)": {"spin": "singlet", "reacting_bonds": ["In–C 2.14 Å, order 1.02"], "charges_e": ["In +0.50"], "dipole_D": 0.74, "symmetry_number": 2}, "H2": {"spin": "singlet", "reacting_bonds": ["H–H 0.76 Å, order 1.00"], "dipole_D": 0.0, "symmetry_number": 2}, "InH3": {"spin": "singlet", "reacting_bonds": ["In–H 1.72 Å, order 0.96"], "charges_e": ["In +0.45"], "dipole_D": 0.0, "symmetry_number": 6}, "CH4": {"spin": "singlet", "reacting_bonds": ["H–C 1.10 Å, order 1.00"], "dipole_D": 0.0, "symmetry_number": 12}}, "reaction_enthalpy_at_298_K_kJ_mol": {"ωB97M-V": -38.4, "PW6B95-D3(BJ)": -38.4, "PBE0-D3(BJ)": -38.7, "r²SCAN-D4": -36.5, "CCSD(T)": -32.4, "range": "6.3 kJ/mol, 17% of their mean size", "signs": "agree"}, "of_which_zero_point_kJ_mol": 12.7, "reaction_entropy_at_298_K_J_mol_K": -7.9, "ωB97M-V_reaction_free_energy_at_1_bar_kJ_mol": {"100 °C": -35.6, "200 °C": -34.7, "300 °C": -33.4, "400 °C": -31.9}, "paths": [{"whole_spin": "singlet", "tries": 192, "path": "The lowest found. A lower one may exist.", "stages": [{"saddle_between": "the reactants' complex and the products' complex, by descents in DFT", "imaginary_mode_cm-1": "1614i", "enthalpy_over_the_free_reactants_at_298_K_kJ_mol": {"ωB97M-V": 143.9, "PW6B95-D3(BJ)": 141.0, "PBE0-D3(BJ)": 127.8, "r²SCAN-D4": 123.5, "CCSD(T)": 144.7, "range": "21.2 kJ/mol, 16% of their mean size", "signs": "agree"}, "of_which_zero_point_kJ_mol": 10.8, "entropy_at_298_K_J_mol_K": -121.9, "parting": ["In–C 2.39 Å, order 0.57", "H–H 1.06 Å, order 0.42"], "forming": ["In–H 1.96 Å, order 0.45", "H–C 1.52 Å, order 0.34"], "other_bonds_between_the_two": ["In–H 1.87 Å, order 0.23"], "charge_on_the_first_reactants_atoms_e": 0.05, "structure_Å": "In 0.00 0.00 0.00; C 1.96 -0.21 1.35; H 1.64 0.28 2.28; H 3.00 0.12 1.16; H 2.00 -1.30 1.48; H -0.96 1.23 0.67; H -0.24 -1.48 -0.80; H 1.49 0.89 -0.92; H 1.81 0.48 0.00"}]}], "rates": {"°C": [100, 200, 300, 400], "log10_rate_constant_cm3_per_molecule_and_s": {"ωB97M-V": [-31.9, -28.0, -25.3, -23.4], "PW6B95-D3(BJ)": [-31.5, -27.7, -25.0, -23.1], "PBE0-D3(BJ)": [-29.6, -26.2, -23.8, -22.1], "r²SCAN-D4": [-29.0, -25.7, -23.4, -21.8], "CCSD(T)": [-32.0, -28.1, -25.4, -23.4], "range": [3.0, 2.4, 2.0, 1.6]}, "ωB97M-V_log10_chance_per_collision": [-23.1, -19.2, -16.6, -14.7], "ωB97M-V_limited_at_300_°C_by": "a saddle", "ωB97M-V_tunnelling_factor_at_the_highest_saddle": [12.0, 3.5, 2.2, 1.7]}, "run_times": ["search over shapes, conformers and spins, with the learned potential OrbMol-v2, 4 runs (2 to 7 atoms): 9 to 23 s each on 4 vCPUs (AMD EPYC, Intel Xeon).", "ωB97X-D3(BJ) relaxations and vibrations, and single points in four functionals, in PySCF, 4 runs (2 to 7 atoms): 8 to 51 s each on 4 vCPUs (AMD EPYC).", "search for a reaction's path, with the learned potential OrbMol-v2, 2 runs (9 atoms): 125 to 274 s each on 16 vCPUs (AMD EPYC, Intel Xeon).", "ωB97X-D3(BJ) saddle search and vibrations, and single points in four functionals, in PySCF (9 atoms): 250 s on 4 vCPUs (Intel Xeon).", "CCSD(T) in a triple-zeta basis, and MP2 in that and a quadruple-zeta one, in PySCF (9 atoms): 136 s on 8 vCPUs (AMD EPYC).", "CCSD(T) in a triple-zeta basis, and MP2 in that and a quadruple-zeta one, in PySCF, 4 runs (2 to 7 atoms): 4 to 47 s each on 4 vCPUs (AMD EPYC)."]}